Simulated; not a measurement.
{"property": "segregation of a dopant, solute or vacancy to a planar fault", "host": "GaSb", "host_structure": "zinc-blende", "fault": "antiphase boundary on (1 1 0)", "guest": "interstitial Li, at a charge of +1", "series": ["Interstitials at the antiphase boundary on (1 1 0) in zinc-blende GaSb"], "definition": "A segregation energy is that of the cell with the guest at a site, less that with it at the reference, 7.6 Å from the fault's middle. A negative one means that the fault binds the guest. The two elements change places across the boundary, so that as built like atoms bond, as many of each. The cell has a uniform background of opposite charge, and no free carriers. The record is for this charge alone, which needn't be the stable one.", "method": "r²SCAN in VASP 6.6.1, with plane waves and PAW, in a fixed periodic cell of 128 sites, in which the faults lie 17 Å apart and the guest 10.6 Å from its images. The learned potential PET-MAD, which knows no charge, relaxed 30 starts, in the empty spheres and bonds near the fault and far from it. r²SCAN relaxed every atom from 22 starts, among them the potential's lowest forms, shaken and without symmetry. It took the PAW files Sb_GW, Ga and Li_sv, and our own optimiser moved the atoms. Any Bader charges are critic2's, on VASP's grid, and any moments are within the PAW spheres. The plane waves had a cutoff of 520 eV, with Gaussian smearing of 0.01 eV, and energies are taken to zero width. The k-mesh was 2×2×1, shifted off Γ. Each final structure was run with and without spin, unless it had closed shells and a gap of over 0.4 eV, and the lower state kept. HSE06 and PBEsol repeated the main sites as single points on r²SCAN's structures, at 520 and 520 eV. The structures were scaled by 0.999 for PBEsol, which brings the pure host to that functional's own volume. HSE06 began from r²SCAN's spin, at the one k-point (¼, ¼, ¼) and with a coarser grid for the orbitals, and its energies add r²SCAN's change from those to its own mesh and grid. There is no spin–orbit coupling, and no vibration or temperature. Neighbours are listed out to 3.24 Å, or to 1.22 times the nearest one's distance if that is more. The clean fault's and the perfect crystal's values are from smaller cells, with their own meshes and cutoffs. VASP's warning BRMIX is harmless where it comes from starting a charged cell with neutral atoms' densities.", "known_errors": "No segregation energy has been checked against a measurement. Wider or longer cells moved ten guests' energies by 0.003 eV (3%) on average, and at most by 0.019. A search with about three times the starts, and harder shakes, changed one of 32 cases drawn at random by over 0.01 eV: an interstitial H, by 0.08. None of those guests had a lone pair. Any checks and tests that are quoted were made in another program, our DFT code, on like cells. On 33 cases in semiconductors, the two programs' segregation energies differed on average by 0.005 eV (2%) in r²SCAN and 0.004 (2%) in HSE06, and at most by 0.04 of 1.5 eV.", "segregation_energy_on_the_lowest_site_found_in_the_fault's_own_layers_eV": {"r2SCAN": 0.011, "HSE06": 0.011, "PBEsol": 0.015}, "agreement": "The methods agree on the sign. They span 0.004, or 32% of their mean size.", "lowest_site_near_the_fault": {"height_ang": -3.23, "segregation_energy_eV": {"r2SCAN": -0.043, "HSE06": -0.049, "PBEsol": -0.042}}, "sites": [{"height_ang": 0.02, "segregation_energy_eV": {"r2SCAN": 0.386}, "r2SCAN": {"neighbours_ang": "2 Ga at 2.656, 2 Sb at 2.681, 2 Sb at 2.689", "bader_charge_e": 0.9, "gap_on_a_mesh_that_misses_the_band_edges_eV": 0.97}}, {"height_ang": 1.03, "segregation_energy_eV": {"r2SCAN": 0.037}, "r2SCAN": {"neighbours_ang": "1 Ga at 2.638, 1 Sb at 2.769, 2 Sb at 2.790, 1 Ga at 2.952, 1 Sb at 3.110, 1 Sb at 3.115, 1 Ga at 3.147, 1 Ga at 3.153, 1 Ga at 3.216", "bader_charge_e": 0.9, "gap_on_a_mesh_that_misses_the_band_edges_eV": 1.05}}, {"height_ang": 1.11, "segregation_energy_eV": {"r2SCAN": 0.011, "HSE06": 0.011, "PBEsol": 0.015}, "r2SCAN": {"neighbours_ang": "1 Ga at 2.689, 1 Ga at 2.702, 1 Ga at 2.733, 1 Sb at 2.818, 1 Ga at 3.022, 1 Ga at 3.038, 1 Sb at 3.041, 1 Sb at 3.058, 1 Sb at 3.074, 1 Sb at 3.130", "bader_charge_e": 0.9, "gap_on_a_mesh_that_misses_the_band_edges_eV": 1.05}}, {"height_ang": -3.23, "segregation_energy_eV": {"r2SCAN": -0.043, "HSE06": -0.049, "PBEsol": -0.042}, "r2SCAN": {"neighbours_ang": "1 Ga at 2.758, 1 Ga at 2.763, 1 Ga at 2.771, 1 Ga at 2.824, 2 Sb at 3.026, 1 Sb at 3.038, 1 Sb at 3.095, 1 Sb at 3.104, 1 Sb at 3.111", "bader_charge_e": 0.9, "gap_on_a_mesh_that_misses_the_band_edges_eV": 1.05}}, {"height_ang": 3.34, "segregation_energy_eV": {"r2SCAN": 0.212}, "r2SCAN": {"neighbours_ang": "1 Sb at 2.694, 2 Sb at 2.710, 1 Sb at 2.747, 1 Ga at 3.031, 1 Ga at 3.036, 1 Ga at 3.054, 1 Ga at 3.147, 1 Ga at 3.204, 1 Ga at 3.223", "bader_charge_e": 0.9, "gap_on_a_mesh_that_misses_the_band_edges_eV": 1.05}}, {"height_ang": -5.42, "segregation_energy_eV": {"r2SCAN": 0.081}, "r2SCAN": {"neighbours_ang": "2 Sb at 2.737, 2 Sb at 2.743, 1 Ga at 3.068, 2 Ga at 3.082, 2 Ga at 3.101, 1 Ga at 3.106", "bader_charge_e": 0.9, "gap_on_a_mesh_that_misses_the_band_edges_eV": 1.11}}, {"height_ang": 5.45, "segregation_energy_eV": {"r2SCAN": 0.01}, "r2SCAN": {"neighbours_ang": "1 Ga at 2.731, 3 Ga at 2.744, 1 Sb at 3.054, 2 Sb at 3.069, 3 Sb at 3.099", "bader_charge_e": 0.9, "gap_on_a_mesh_that_misses_the_band_edges_eV": 1.1}}, {"height_ang": 7.6, "role": "the reference", "stands_at_eV": 0.0, "r2SCAN": {"neighbours_ang": "1 Ga at 2.723, 2 Ga at 2.750, 1 Ga at 2.759, 1 Sb at 3.060, 3 Sb at 3.076, 1 Sb at 3.090, 1 Sb at 3.100", "bader_charge_e": 0.9, "gap_on_a_mesh_that_misses_the_band_edges_eV": 1.14}}, {"height_ang": -7.6, "segregation_energy_eV": {"r2SCAN": 0.102}, "r2SCAN": {"neighbours_ang": "3 Sb at 2.732, 1 Sb at 2.742, 1 Ga at 3.072, 2 Ga at 3.092, 3 Ga at 3.101", "bader_charge_e": 0.9, "gap_on_a_mesh_that_misses_the_band_edges_eV": 1.15}}], "clean_fault_r2SCAN": {"energy_mJ_per_m2": 201, "expansion_along_the_normal_ang": 0.016, "volume_for_each_site_ang3": 28.86}, "perfect_crystal_r2SCAN": {"space_group": "F-43m (216)", "unstrained_cell_to_which_the_indices_refer": {"a_ang": 6.133, "b_ang": 6.133, "c_ang": 6.133, "alpha": 90.0, "beta": 90.0, "gamma": 90.0}, "bulk_modulus_at_fixed_shape_and_sites_GPa": 54, "unstrained_gap_on_its_own_denser_mesh_eV": 0.44}, "structures_r2SCAN": {"about": "The atoms are those nearest the guest, in Å from it, with z along the fault's normal.", "cell_ang": [[8.673, -6.133, 0.0], [8.673, 6.133, 0.0], [0.0, 0.0, 34.724]], "at_a_height_of_1.11_ang": ["Li 0.000 0.000 0.000", "Ga -2.224 -1.506 -0.126", "Ga 2.241 -1.504 -0.126", "Ga 0.012 1.537 2.261", "Sb 0.012 1.563 -2.344", "Ga -2.160 -0.041 -2.113", "Ga 2.183 -0.042 -2.112", "Sb 0.011 -3.040 0.067", "Sb -2.163 -0.048 2.161", "Sb 2.186 -0.048 2.161", "Sb 0.011 3.129 0.063"], "at_the_reference": ["Li 0.000 0.000 0.000", "Ga -2.220 -1.577 -0.008", "Ga 2.254 -1.573 -0.009", "Ga 0.023 1.590 2.246", "Ga 0.018 1.591 -2.254", "Sb -2.151 -0.004 2.177", "Sb -2.155 -0.003 -2.193", "Sb 0.019 3.076 -0.004", "Sb 0.019 -3.078 -0.006", "Sb 2.195 -0.003 2.175", "Sb 2.190 -0.003 -2.193"]}, "run_times": ["r²SCAN relaxation of the perfect crystal, in VASP (2 atoms): 129 s on 16 vCPUs (AMD EPYC).", "a search of a boundary's structures on the learned potential PET-MAD (32 atoms): 47 s on 16 vCPUs (AMD EPYC).", "r²SCAN relaxation of a fault, with single points of it and of the perfect crystal, in VASP (32 atoms): 2,581 s on 32 vCPUs (AMD EPYC).", "a search of a guest's sites and forms on the learned potential PET-MAD (128 atoms): 106 s on 16 vCPUs (Intel Xeon).", "r²SCAN runs of the wide cell without a guest, in VASP, 2 runs (128 atoms): 974 to 2,312 s each on 32 vCPUs (AMD EPYC).", "r²SCAN relaxation and single point of a guest at one site, in VASP, 22 runs (129 atoms): 1,792 to 6,309 s each on 32 vCPUs (AMD EPYC, Intel Xeon).", "HSE06 single points on r²SCAN's structures, in VASP, 3 runs (129 atoms): 1,524 to 2,021 s each on 32 vCPUs (AMD EPYC, Intel Xeon).", "PBEsol search for the perfect crystal's volume, in VASP (2 atoms): 32 s on 16 vCPUs (AMD EPYC).", "PBEsol single points on r²SCAN's structures, in VASP, 3 runs (129 atoms): 284 to 347 s each on 32 vCPUs (AMD EPYC)."]}